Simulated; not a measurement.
{"property": "nucleation of a metal on a surface: a small cluster, flat against heaped", "metal": "Ti", "atoms": 6, "substrate": "bare cubic TaN(100), distorted", "series": ["Ti clusters on bare cubic TaN(100), distorted, by the number of atoms", "Clusters of 6 atoms on bare cubic TaN(100), distorted, by the metal", "Clusters of 6 Ti atoms, by the substrate"], "slab": "The slab was cut from the bulk crystal, with 3 atomic layers. The lowest is held at the bulk's places. Its cell has 96 atoms. Real cubic TaN has vacancies. This perfect, thin slab distorts, which in r²SCAN+rVV10 lifts one top N in four and lowers the energy by about 0.17 eV for each top Ta. That pattern is this cell's, not a measured one, and another functional or an adsorbate can change it. ", "method": "Plane-wave PAW DFT, with a dipole correction, a 3×3 k-mesh and 0.15 eV of Gaussian smearing, from which the energies are extrapolated to none. PBEsol (cutoff 510 eV) chose the structures. r²SCAN+rVV10 (510 eV) and RPBE (510 eV) relaxed those again wherever they give a value, with no wider search. All are on r²SCAN+rVV10's lattice. In the DFT code each final energy had a search for lower electronic states with collinear spins, which doesn't try every magnetic order. There is no spin–orbit, zero-point or thermal term, and no vibrations were calculated. The free atom is in each method's lowest state, which needn't be the real atom's.", "search": "The learned potentials PET-MAD-S v1.6.0 and PET-OMat-S v1.0.0 (with D3) and a third one relaxed 598 random, grown and altered starts, some of them as deep as the lone adatom, and any that split or came within 4.3 Å of its periodic image was dropped. PBEsol at 450 eV on a 2×2 k-mesh shifted off Γ began to relax 39 of their low structures, and went on with 11, of which 3 had the full settings. A potential also chose some of the relaxations' steps, but every structure here ends on DFT's own forces (at most 0.06 eV/Å, or 0.08 in the other relaxed methods). The reacted cluster was relaxed from a structure that another search had found. In RPBE and r²SCAN+rVV10 the lone adatom is a lower one, at another site or spin than the one that is printed, from a separate search for its diffusion in the same cell. The clusters had no such search, so that is left out of the agreement on the binding's sign.", "definitions": "A cluster is heaped if an atom sits on top of others, or stands over 1.2 Å above one and clearly further from the slab, so an upright one counts. Any other is called flat, and can be tilted, puckered or even three-dimensional. Either may be a saddle. One under which a bond of the slab has parted counts apart, as reacted. Reactions, alloying and defects weren't searched for. But for their difference, the energies are of the lower of flat and heaped, and a positive binding is a gain.", "known_errors": "This method missed our own marks against measurements. In r²SCAN+rVV10, dimers' binding on metals had a median error of 47% (0.09 eV; always guessing the measured median gives 34%), too strong in 6 of 14, with the right sign in 10 of 11 changes over 0.1 eV. Lone atoms' binding, nearly all on metals, had a median error of 26% (0.53 eV; always guessing the measured median gives 15%), too strong in 21 of 26, with the right sign in 48 of 62 changes over 0.1 eV. Whether the flat cluster of six is the lower gave the observed wetting in 50 of 59 pairs, and wrongly said 'wets' in 9 and 'does not wet' in 0, while guessing that metals alone are wetted gets 50. No nitride, silica or passivated face was among these. A search of twice the effort from another seed, on 25 random pairs of this sort, ended over 0.1 eV lower for 8 of 129 structures and as much higher for 1 (by at most 1.2 eV, or 11% of that one's binding against free atoms). It found 6 forms that the first hadn't, and missed 3. With a denser mesh (and a metal one layer thicker) or a wider sheet, the binding per atom of 12 clusters of four against free atoms moved by at most 0.09 eV (2%). Heaped less flat moved by at most 0.11 eV (10% of its mean size), but for one case whose new search missed the lowest heap, by 2.0 eV.", "doubts": ["Some of these results are doubtful; see the notes after them."], "energies_eV": {"heaped less flat, for the whole cluster (positive if flat is lower)": {"PBEsol": 1.08, "r²SCAN+rVV10": 1.33, "RPBE": 0.89}, "binding per atom, against lone adatoms": {"PBEsol": 1.23, "r²SCAN+rVV10": 1.04, "RPBE": 0.74}, "binding of the last atom, against a lone adatom": {"PBEsol": 1.81, "r²SCAN+rVV10": 1.77}, "energy per atom over the bulk metal": {"PBEsol": 0.33, "r²SCAN+rVV10": 0.28, "RPBE": 0.49}, "binding per atom, against free atoms": {"PBEsol": 5.49, "r²SCAN+rVV10": 4.59, "RPBE": 4.32}, "binding against two clusters, of 4 and 2 atoms": {"PBEsol": 1.6, "r²SCAN+rVV10": 1.88, "RPBE": 1.58}, "binding against two clusters, of 3 and 3 atoms": {"PBEsol": 2.63, "r²SCAN+rVV10": 2.88, "RPBE": 2.56}}, "agreement_on_the_sign": {"heaped less flat, for the whole cluster (positive if flat is lower)": "all 3 methods agree"}, "reacted_over_the_lowest_intact_in_PBEsol_eV": -1.33, "structures_in_PBEsol": {"surface_cell_ang": [[12.41, 0.0], [0.0, 12.41]], "flat": {"shape": "planar", "raised_atoms": 0, "distances_between_neighbours_ang": [2.67, 2.67, 2.75, 2.86, 2.86, 2.87, 2.87], "each_atom's_nearest_in_the_slab_ang": ["N 1.98", "N 1.95", "N 1.98", "N 1.95", "N 1.95", "N 1.95"], "heights_over_the_clean_slab's_highest_atom_but_H_ang": [1.59, 1.6, 1.59, 1.6, 1.6, 1.6], "largest_move_of_a_slab_atom_but_H_ang": 0.38, "bader_charge_e": 3.38, "atoms'_Hirshfeld_moments_muB": [0.0, 0.0, 0.0, 0.0, 0.0, 0.0], "moment_of_the_cell_muB": 0.0, "work_function_eV": 3.44, "binding_within_the_cluster_lifted_off_and_frozen_eV": 12.88, "binding_of_that_frozen_cluster_to_the_slab_eV": 20.06, "distance_to_its_periodic_image_ang": 6.7, "atoms_from_its_middle_ang": ["Ti 1.38 0.00 -0.01", "Ti 1.33 2.87 0.00", "Ti -1.37 0.00 -0.01", "Ti -1.34 -2.86 0.01", "Ti -1.33 2.86 0.01", "Ti 1.33 -2.87 0.00"], "nearest_slab_atoms_ang": ["N 1.62 3.12 -1.91", "N 1.62 -3.12 -1.91", "N -1.63 -3.10 -1.91", "N -1.63 3.10 -1.90", "N -1.59 0.00 -1.98", "N 1.59 0.00 -1.98", "Ta 0.00 -1.54 -1.91", "Ta 0.00 1.54 -1.91", "Ta -0.02 4.73 -1.87", "Ta -0.02 -4.73 -1.87", "Ta 3.24 1.50 -1.89", "Ta 3.24 -1.50 -1.89", "Ta -3.25 -1.50 -1.89", "Ta -3.25 1.50 -1.89", "Ta -3.17 -4.75 -1.97", "Ta -3.17 4.75 -1.97", "Ta 3.20 4.75 -1.97", "Ta 3.20 -4.75 -1.97"]}, "heaped": {"shape": "three-dimensional", "raised_atoms": 1, "distances_between_neighbours_ang": [2.38, 2.43, 2.43, 2.52, 2.79, 3.1, 3.12, 3.15, 3.23], "each_atom's_nearest_in_the_slab_ang": ["N 1.96", "N 1.92", "N 1.99", "N 1.96", "N 1.96", "Ta 2.82"], "heights_over_the_clean_slab's_highest_atom_but_H_ang": [1.6, 1.58, 1.67, 1.64, 1.63, 2.62], "largest_move_of_a_slab_atom_but_H_ang": 0.32, "bader_charge_e": 2.92, "atoms'_Hirshfeld_moments_muB": [0.2, 0.5, 0.0, 0.0, 0.0, 0.1], "moment_of_the_cell_muB": 0.9, "work_function_eV": 3.32, "binding_within_the_cluster_lifted_off_and_frozen_eV": 14.19, "binding_of_that_frozen_cluster_to_the_slab_eV": 17.66, "distance_to_its_periodic_image_ang": 6.4, "atoms_from_its_middle_ang": ["Ti 1.35 0.91 -0.19", "Ti 1.20 3.70 -0.21", "Ti -1.80 0.79 -0.12", "Ti -1.80 -2.33 -0.15", "Ti 1.30 -2.33 -0.16", "Ti -0.25 -0.74 0.83"], "nearest_slab_atoms_ang": ["N 1.41 3.94 -2.11", "N 1.29 0.80 -2.14", "N -1.83 -2.30 -2.11", "N 1.35 -2.31 -2.12", "N -1.78 0.80 -2.11", "Ta -0.31 2.49 -2.03", "Ta -0.24 -0.76 -1.98", "Ta 2.99 2.30 -2.10", "Ta -0.25 -3.96 -2.08", "Ta -3.40 2.30 -2.14", "Ta -3.47 -0.70 -2.10", "Ta -0.30 5.44 -2.12", "Ta -3.36 -3.93 -2.15", "Ta 3.01 -0.70 -2.11", "Ta 2.96 -3.92 -2.14", "Ta 2.99 5.58 -2.15"]}, "reacted": {"shape": "planar", "distances_between_neighbours_ang": [2.65, 2.66, 2.71, 2.78, 2.8, 2.84], "each_atom's_nearest_in_the_slab_ang": ["N 1.82", "N 1.94", "N 2.06", "N 1.95", "N 1.84, N 1.98", "N 1.86, N 1.93"], "heights_over_the_clean_slab's_highest_atom_but_H_ang": [1.7, 1.53, 1.33, 1.56, 1.57, 1.6], "slab_bonds_parted": {"N–Ta": 10}, "largest_move_of_a_slab_atom_but_H_ang": 2.78, "bader_charge_e": 4.86, "atoms'_Hirshfeld_moments_muB": [0.0, 0.0, 0.0, 0.0, 0.0, 0.0], "moment_of_the_cell_muB": 0.0, "work_function_eV": 3.31, "distance_to_its_periodic_image_ang": 6.8, "atoms_from_its_middle_ang": ["Ti -2.22 2.46 0.15", "Ti 0.43 2.27 -0.01", "Ti 0.40 -0.52 -0.22", "Ti -2.23 -0.31 0.01", "Ti 3.10 -0.55 0.02", "Ti 0.51 -3.35 0.05"], "nearest_slab_atoms_ang": ["N -3.94 2.71 -0.41", "N 4.90 -0.58 -0.41", "N 1.77 -2.00 0.22", "N 0.48 -3.74 -1.84", "N 0.55 2.68 -1.90", "N -2.67 -0.52 -1.88", "Ta -1.06 1.09 -1.98", "Ta 2.09 1.11 -1.92", "Ta 2.07 -2.19 -1.93", "Ta -1.19 -2.14 -1.87", "Ta -1.03 4.21 -1.85", "Ta -4.13 1.16 -1.72", "Ta 5.08 0.91 -1.79", "Ta 5.10 -2.03 -1.78", "Ta 2.17 -5.27 -1.89", "Ta -4.13 4.12 -1.81", "Ta -1.16 -5.30 -1.90", "Ta 2.16 4.24 -1.92", "Ta -4.18 -2.18 -1.98"]}}, "lone_adatom": {"binding_against_the_free_atom_eV": {"PBEsol": 4.27, "r²SCAN+rVV10": 3.56, "RPBE": 3.58}, "in_PBEsol": {"each_atom's_nearest_in_the_slab_ang": ["N 1.85"], "heights_over_the_clean_slab's_highest_atom_but_H_ang": [1.47], "largest_move_of_a_slab_atom_but_H_ang": 0.15, "bader_charge_e": 0.67, "atoms'_Hirshfeld_moments_muB": [0.0], "moment_of_the_cell_muB": 0.0, "work_function_eV": 3.2}}, "free_atom's_unpaired_electrons": {"PBEsol": 4.0, "r²SCAN+rVV10": 4.0, "RPBE": 3.7}, "bulk_metal_cohesive_energy_eV": {"PBEsol": 5.82, "r²SCAN+rVV10": 4.88, "RPBE": 4.81}, "clean_slab_in_PBEsol": {"work_function_eV": 3.39}, "other_runs": "Those of the lone adatom, the clean slab and the other references are in this pair's record of two atoms, and each smaller cluster's in its own.", "notes_on_the_results": {"doubts": ["The lone adatom is only metastable. A separate search found one that stretches or opens a bond of the surface, and is more strongly bound by 0.47 eV in r²SCAN+rVV10 (12% of its binding).", "With 5 and 6 Ti a learned potential gave a lower structure that came too near its periodic image, such as an endless chain, so a larger cell may hold a lower and longer shape.", "With 2, 3, 4, 5 and 6 Ti a reacted structure lies lower in PBEsol, so the intact ones that the energies use are only metastable.", "The clean slab is magnetic in r²SCAN+rVV10, which may be an artefact, and the energies there include whatever of that magnetism the metal quenches."]}, "run_times": ["relaxations with a learned potential, and not DFT, 5 runs (102 atoms): 1 to 29 s each on one shared H100.", "search for a cluster's structures on the learned potential PET-MAD-S v1.6.0 (102 atoms): 811 s on 8 vCPUs (AMD EPYC).", "search for a cluster's structures on the learned potential PET-OMat-S v1.0.0 (102 atoms): 340 s on 8 vCPUs (Intel Xeon).", "PBEsol points of a first look at a cluster, in the DFT code, 11 runs (102 atoms): 194 to 455 s each on 16 vCPUs (AMD EPYC).", "PBEsol points of a first look at a cluster (first steps chosen on PET-MAD-S v1.6.0, corrected to them), in the DFT code, 9 runs (102 atoms): 216 to 750 s each on 16 vCPUs (AMD EPYC, Intel Xeon).", "PBEsol points of a first look at a cluster (first steps chosen on PET-OMat-S v1.0.0, corrected to them), in the DFT code, 10 runs (102 atoms): 187 to 802 s each on 16 vCPUs (AMD EPYC).", "PBEsol points that relax a cluster, in the DFT code, 2 runs (102 atoms): 202 to 331 s each on 8 vCPUs (AMD EPYC).", "PBEsol points that relax a cluster (first steps chosen on PET-MAD-S v1.6.0, corrected to them), in the DFT code, 3 runs (102 atoms): 268 to 664 s each on 8 vCPUs (AMD EPYC, Intel Xeon).", "PBEsol points that relax a cluster (first steps chosen on PET-OMat-S v1.0.0, corrected to them), in the DFT code (102 atoms): 145 s on 8 vCPUs (AMD EPYC).", "PBEsol points that relax a cluster, in the DFT code (102 atoms): 373 s on 16 vCPUs (AMD EPYC).", "PBEsol points that relax a cluster (first steps chosen on PET-MAD-S v1.6.0, corrected to them), in the DFT code (102 atoms): 455 s on 16 vCPUs (AMD EPYC).", "PBEsol points that relax a cluster (first steps chosen on PET-OMat-S v1.0.0, corrected to them), in the DFT code (102 atoms): 294 s on 16 vCPUs (AMD EPYC).", "PBEsol points that relax a cluster, with the search for lower states, in the DFT code, 3 runs (102 atoms): 673 to 1,104 s each on 32 vCPUs (AMD EPYC).", "search for a cluster's structures at the lone adatom's depth, on the learned potential PET-MAD-S v1.6.0 (102 atoms): 159 s on 16 vCPUs (Intel Xeon).", "search for a cluster's structures at the lone adatom's depth, on the learned potential PET-OMat-S v1.0.0 (102 atoms): 121 s on 16 vCPUs (Intel Xeon).", "PBEsol points of a first look at a cluster (first steps chosen on PET-MAD-S v1.6.0, corrected to them), in the DFT code, 5 runs (102 atoms): 32 to 38 s each on one H100.", "PBEsol points of a first look at a cluster (first steps chosen on PET-OMat-S v1.0.0, corrected to them), in the DFT code, 4 runs (102 atoms): 36 to 45 s each on one H100.", "PBEsol points that relax a cluster (first steps chosen on PET-MAD-S v1.6.0, corrected to them), in the DFT code, 2 runs (102 atoms): 32 to 39 s each on one H100.", "r²SCAN+rVV10 points that relax a cluster, with the search for lower states, in the DFT code, 4 runs (102 atoms): 2,263 to 8,177 s each on 32 vCPUs (AMD EPYC 9755, Intel Xeon).", "RPBE points that relax a cluster, with the search for lower states, in the DFT code, 2 runs (102 atoms): 3,476 to 7,978 s each on 32 vCPUs (AMD EPYC, Intel Xeon).", "PBEsol single points of a cluster lifted off its slab, with the search for lower states, in the DFT code, 2 runs (6 atoms): 99 to 100 s each on 8 vCPUs (AMD EPYC).", "PBEsol points that relax a cluster, with the search for lower states, in the DFT code (102 atoms): 73 s on one H100."]}